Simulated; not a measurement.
{"title": "Ordered monolayers of R–COOH (R = 1H,1H,2H,2H-perfluorodecyl) on bare Ru(0001)", "method": "Plane-wave PAW DFT in VASP 6.6.1, at 0 K with no vibrations. rev-vdW-DF2 relaxed the structures, and r²SCAN+rVV10, optB88-vdW and BEEF-vdW are single points on those. The three vdW-DFs use VASP's recommended PAW datasets at 500 eV, and r²SCAN+rVV10 harder ones at 600 eV. The single points have real-space projectors, a dipole correction and on a metal a finer mesh of k-points than the relaxations. Smearing is Gaussian, of 0.15 eV on a metal and otherwise 0.03, and energies are extrapolated to none. At each density, rigid molecules with extended chains were packed from random starts, the learned potential PET-MAD-S with D3 relaxed and varied the best of those, and DFT relaxed the lowest few. The free molecule is the lowest of up to four conformers, with its chain extended.", "known_errors": "This kind of calculation missed our marks against measured monolayers, each of which was compared at its measured density, or else at the one with the lowest energy per molecule. For 33 layers the change of work function was off by 0.5 to 0.6 eV (69 to 87%, by the functional), mostly too negative, which is about as poor as guessing one value. Only 8 of those were measured from a clean face, and there rev-vdW-DF2 was off by 0.4 eV (56%). The tilts of 22 were off by 23° (109%), mostly too large. The thicknesses of 13 were off by 18%, and the densities of 18 by 19%, both mostly too small. The energies are unchecked. A second, harder search of 55 random layers found a packing over 0.1 eV lower for 3 of them, by up to 0.3 eV (16%). It moved their changes of work function, which depend strongly on the packing, by about 0.14 eV (12%) on average, and by up to 1.6 eV. Finer k-points moved 16 layers' energies by at most 0.02 eV (0.3% on average). The layer is a perfect crystal with at most three molecules in its cell, on a flat face. So small a cell can space the heads unevenly, which overstates a layer's crowding. A real layer has disordered chains, domains and pinholes, and may rebuild the face, as thiolates do on Cu, Ag and Au by binding adatoms. The search started from the stated form of the head, with acidic protons free to move, so another form may be lower. No barrier to forming the layer, or to its falling apart, was calculated. The energies leave out the entropy that a gas loses on binding, and any solvent, so they don't by themselves say which density forms. ", "face": {"name": "bare Ru(0001)", "made": "The slab was cut from the bulk crystal, with 4 atomic layers. The lowest 2 are held at the bulk's places. It keeps the lattice constants of r²SCAN+rVV10, and was relaxed again in each layer's own cell."}, "molecule": {"formula": "C₁₁H₅F₁₇O₂", "smiles": "OC(=O)CCC(F)(F)C(F)(F)C(F)(F)C(F)(F)C(F)(F)C(F)(F)C(F)(F)C(F)(F)F", "R": "1H,1H,2H,2H-perfluorodecyl"}, "equation": "R–COOH → RCOO* + ½ H₂", "notation": "* marks what is on the face, and a negative energy is downhill from the clean face and the gas. A tilt is from the face's normal, and the thickness runs from the clean face's highest atom to each molecule's highest, both other than H, and is averaged over the cell's molecules. The change of work function is that of the vacuum level over the face, against that under the slab.", "layers": [{"molecules_per_nm²": 3.17, "area_per_molecule_Å²": 31.5, "molecules_in_the_cell": 2, "k_points": "5×6", "energy_of_the_equation_per_molecule_eV": {"rev-vdW-DF2": -1.97, "r²SCAN+rVV10": -2.29, "optB88-vdW": -2.52, "BEEF-vdW": -1.87}, "energy_per_area_in_rev-vdW-DF2_eV_per_nm²": -6.3, "change_of_work_function_eV": {"rev-vdW-DF2": -0.08, "r²SCAN+rVV10": -0.07, "optB88-vdW": -0.02, "BEEF-vdW": 0.1}, "work_function_of_the_clean_slab_eV": {"rev-vdW-DF2": 5.34, "r²SCAN+rVV10": 5.17, "optB88-vdW": 5.32, "BEEF-vdW": 5.23}, "tilt_of_each_tail_degrees": [40, 40], "thickness_Å": 13.8, "gauche_bonds_within_the_cell's_tails": 1, "each_molecule's_bonds_to_the_face_Å": ["O–Ru 2.07, O–Ru 2.10", "O–Ru 2.10, O–Ru 2.11"], "packings_relaxed_with_the_potential": 80, "DFT's_other_packings_above_it_eV_per_molecule": [0.02, 0.06]}, {"molecules_per_nm²": 2.65, "area_per_molecule_Å²": 37.8, "molecules_in_the_cell": 1, "k_points": "6×8", "energy_of_the_equation_per_molecule_eV": {"rev-vdW-DF2": -2.0, "r²SCAN+rVV10": -2.31, "optB88-vdW": -2.5, "BEEF-vdW": -1.89}, "energy_per_area_in_rev-vdW-DF2_eV_per_nm²": -5.3, "change_of_work_function_eV": {"rev-vdW-DF2": -0.59, "r²SCAN+rVV10": -0.58, "optB88-vdW": -0.54, "BEEF-vdW": -0.43}, "work_function_of_the_clean_slab_eV": {"rev-vdW-DF2": 5.35, "r²SCAN+rVV10": 5.18, "optB88-vdW": 5.33, "BEEF-vdW": 5.24}, "tilt_of_each_tail_degrees": [51], "thickness_Å": 12.2, "gauche_bonds_within_the_cell's_tails": 0, "each_molecule's_bonds_to_the_face_Å": ["O–Ru 2.08, O–Ru 2.10"], "packings_relaxed_with_the_potential": 72, "DFT's_other_packings_above_it_eV_per_molecule": [0.04, 0.05]}, {"molecules_per_nm²": 2.27, "area_per_molecule_Å²": 44.1, "molecules_in_the_cell": 1, "k_points": "7×7", "energy_of_the_equation_per_molecule_eV": {"rev-vdW-DF2": -1.83, "r²SCAN+rVV10": -2.13, "optB88-vdW": -2.29, "BEEF-vdW": -1.68}, "energy_per_area_in_rev-vdW-DF2_eV_per_nm²": -4.1, "change_of_work_function_eV": {"rev-vdW-DF2": -0.72, "r²SCAN+rVV10": -0.73, "optB88-vdW": -0.69, "BEEF-vdW": -0.57}, "work_function_of_the_clean_slab_eV": {"rev-vdW-DF2": 5.34, "r²SCAN+rVV10": 5.16, "optB88-vdW": 5.32, "BEEF-vdW": 5.23}, "tilt_of_each_tail_degrees": [57], "thickness_Å": 11.8, "gauche_bonds_within_the_cell's_tails": 0, "each_molecule's_bonds_to_the_face_Å": ["O–Ru 2.09, O–Ru 2.10"], "packings_relaxed_with_the_potential": 63, "DFT's_other_packings_above_it_eV_per_molecule": [0.01, 0.06]}], "between_the_densities": {"molecules_per_nm²_with_the_lowest_energy_per_molecule": {"rev-vdW-DF2": 2.65, "r²SCAN+rVV10": 2.65, "optB88-vdW": 3.17, "BEEF-vdW": 2.65}, "one_density_is_within_0.05_eV_of_the_lowest_in_every_method": true, "energy_of_each_added_molecule_eV": {"from 2.27 to 2.65 per nm²": {"rev-vdW-DF2": -3.0, "r²SCAN+rVV10": -3.4, "optB88-vdW": -3.7, "BEEF-vdW": -3.1}, "from 2.65 to 3.17 per nm²": {"rev-vdW-DF2": -1.8, "r²SCAN+rVV10": -2.2, "optB88-vdW": -2.6, "BEEF-vdW": -1.8}}, "note": "An added molecule's energy is a small difference between two layers, which magnifies their errors several times."}, "structure_of_one_layer": {"molecules_per_nm²": 3.17, "cell_Å": [[-8.091, -4.671, 0.0], [1.348, -7.007, 0.0], [0.0, 0.0, 42.0]], "atoms_Å": ["Ru -5.39 -7.79 1.00 held", "Ru -4.05 -8.56 3.13 held", "Ru -5.39 -7.79 5.27", "Ru -4.05 -8.55 7.32", "Ru -6.74 -5.45 1.00 held", "Ru -5.39 -6.23 3.13 held", "Ru -6.74 -5.44 5.26", "Ru -5.43 -6.27 7.32", "Ru -4.05 -5.45 1.00 held", "Ru -2.70 -6.23 3.13 held", "Ru -4.05 -5.45 5.27", "Ru -2.72 -6.23 7.38", "Ru -5.39 -3.11 1.00 held", "Ru -4.05 -3.89 3.13 held", "Ru -4.05 -10.12 5.28", "Ru -4.04 -3.88 7.35", "Ru -1.35 -5.45 1.00 held", "Ru 0.00 -6.23 3.13 held", "Ru -1.36 -5.46 5.28", "Ru 0.00 -6.23 7.37", "Ru -2.70 -3.11 1.00 held", "Ru -1.35 -3.89 3.13 held", "Ru -2.70 -3.11 5.28", "Ru -1.32 -3.86 7.31", "Ru -2.70 -7.79 1.00 held", "Ru -2.70 -1.56 3.13 held", "Ru -2.70 -7.79 5.27", "Ru -1.34 -8.57 7.33", "Ru 0.00 -3.11 1.00 held", "Ru -6.74 -8.56 3.13 held", "Ru -0.00 -3.12 5.27", "Ru -6.74 -8.53 7.32", "Ru -1.35 -0.78 1.00 held", "Ru 0.00 -1.56 3.13 held", "Ru -0.01 -7.78 5.27", "Ru -0.00 -1.61 7.32", "Ru -6.74 -10.12 1.00 held", "Ru -6.74 -3.89 3.13 held", "Ru -6.75 -10.13 5.28", "Ru -5.41 -10.90 7.37", "O -3.99 -4.01 9.41", "C -3.50 -5.03 10.02", "O -2.88 -6.00 9.46", "C -3.72 -5.10 11.51", "C -4.39 -6.44 11.85", "C -4.61 -6.53 13.35", "F -5.51 -5.56 13.75", "F -3.43 -6.28 14.01", "C -5.16 -7.91 13.82", "F -6.44 -8.03 13.34", "F -4.40 -8.89 13.25", "C -5.17 -8.13 15.37", "F -3.88 -8.06 15.81", "F -5.88 -7.11 15.94", "C -5.77 -9.49 15.86", "F -7.07 -9.57 15.44", "F -5.07 -10.51 15.27", "C -5.73 -9.68 17.42", "F -4.43 -9.59 17.83", "F -6.45 -8.68 18.00", "C -6.29 -11.06 17.93", "F -7.58 -11.19 17.49", "F -5.54 -12.06 17.41", "C -6.30 -11.20 19.50", "F -5.04 -10.97 19.98", "F -7.15 -10.29 20.03", "C -6.74 -12.61 20.02", "F -7.94 -12.96 19.52", "F -6.82 -12.56 21.37", "F -5.83 -13.56 19.68", "H -4.33 -4.24 11.82", "H -2.74 -5.03 12.02", "H -3.75 -7.27 11.53", "H -5.36 -6.54 11.35", "O 1.13 0.64 9.47", "C -0.00 0.64 10.05", "O -1.13 0.71 9.46", "C 0.01 0.64 11.57", "C -1.35 0.37 12.22", "C -1.64 -1.10 12.56", "F -0.77 -1.97 11.94", "F -2.91 -1.44 12.12", "C -1.58 -1.37 14.11", "F -0.28 -1.16 14.50", "F -2.37 -0.42 14.71", "C -2.05 -2.77 14.62", "F -3.33 -2.98 14.21", "F -1.25 -3.73 14.05", "C -2.00 -2.94 16.19", "F -0.71 -2.81 16.60", "F -2.74 -1.95 16.76", "C -2.56 -4.32 16.72", "F -3.86 -4.45 16.30", "F -1.81 -5.32 16.17", "C -2.54 -4.49 18.28", "F -1.26 -4.36 18.72", "F -3.31 -3.51 18.84", "C -3.09 -5.88 18.78", "F -4.38 -6.03 18.36", "F -2.33 -6.88 18.25", "C -3.09 -6.08 20.33", "F -1.83 -6.02 20.83", "F -3.60 -7.31 20.59", "F -3.85 -5.15 20.95", "H 0.35 1.65 11.86", "H 0.80 -0.05 11.92", "H -2.14 0.67 11.52", "H -1.46 0.97 13.13"]}, "run_times": ["rev-vdW-DF2 relaxation of a molecule in VASP, with the learned potential PET-MAD-S choosing the steps, 2 runs (35 atoms): 858 to 1,319 s each on 32 vCPUs (AMD EPYC).", "single points of a molecule in VASP, in rev-vdW-DF2, optB88-vdW, BEEF-vdW (35 atoms): 770 s on 32 vCPUs (Intel Xeon).", "single points of a molecule in VASP, in r²SCAN+rVV10 (35 atoms): 726 s on 32 vCPUs (AMD EPYC).", "rev-vdW-DF2 relaxation of a molecule in VASP, with the learned potential PET-MAD-S choosing the steps (2 atoms): 160 s on 8 vCPUs (AMD EPYC).", "single points of a molecule in VASP, in rev-vdW-DF2, optB88-vdW, BEEF-vdW (2 atoms): 206 s on 8 vCPUs (AMD EPYC).", "single points of a molecule in VASP, in r²SCAN+rVV10 (2 atoms): 183 s on 8 vCPUs (AMD EPYC).", "search over packings with the learned potential PET-MAD-S and D3 (108 atoms): 705 s on 32 vCPUs (AMD EPYC).", "rev-vdW-DF2 relaxation in VASP, with the learned potential PET-MAD-S choosing the steps, 9 runs (58 to 108 atoms): 1,127 to 12,319 s each on 32 vCPUs (AMD EPYC, Intel Xeon).", "rev-vdW-DF2 relaxation in VASP, with the learned potential PET-MAD-S choosing the steps, 7 runs (24 to 40 atoms): 916 to 13,200 s each on 16 vCPUs (AMD EPYC).", "single points in VASP, in rev-vdW-DF2, optB88-vdW, BEEF-vdW, 4 runs (58 to 108 atoms): 3,871 to 9,378 s each on 32 vCPUs (AMD EPYC, Intel Xeon).", "single points in VASP, in rev-vdW-DF2, optB88-vdW, BEEF-vdW, 4 runs (24 to 40 atoms): 4,356 to 14,308 s each on 16 vCPUs (AMD EPYC).", "single points in VASP, in r²SCAN+rVV10, 6 runs (24 to 108 atoms): 5,849 to 17,803 s each on 32 vCPUs (AMD EPYC, Intel Xeon).", "single points in VASP, in rev-vdW-DF2, with spin, 3 runs (58 to 108 atoms): 1,236 to 4,554 s each on 32 vCPUs (AMD EPYC).", "search over packings with the learned potential PET-MAD-S and D3, 2 runs (58 to 62 atoms): 251 to 630 s each on 16 vCPUs (AMD EPYC)."]}